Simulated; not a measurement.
{"formula": "La2CoNi3Si4", "space_group": "P-4m2", "property": "Bader charges", "method": {"name": "r²SCAN, with Bader's analysis of the density", "program": "our DFT code", "known_error": "In our tests on over 100 crystals, our DFT code's and VASP's mean charges of an element differed by 0.01 e in the median, and by about 0.3 e at most, in perchlorates, where our DFT code's match a calculation with all the electrons."}, "notes": ["Sites are numbered by element in the order of the structure's list, and are given only where an element's atoms differ by 0.05 e or more.", "A Bader charge is not an oxidation state: in a salt it's usually smaller, and in an alloy it also counts how the atoms share the space.", "Our own script averages the atoms' charges, and gives any maximum of the density on a bond between two like atoms of a non-metal or metalloid to those atoms.", "Electrons between the atoms, as in an electride, count as an atom's unless the density has a maximum there.", "The remaining notes are on the crystal's structure and ground state.", "r²SCAN can give a metal moments that are too large, or that the real one lacks, and can choose the wrong order."], "structure": {"cell": {"a": 4.086, "c": 9.762}, "sites": [["La", "2g", 0, 0.5, 0.2491], ["Co", "1a", 0, 0, 0], ["Ni", "1b", 0.5, 0.5, 0], ["Ni", "1c", 0.5, 0.5, 0.5], ["Ni", "1d", 0, 0, 0.5], ["Si", "2g", 0, 0.5, 0.6134], ["Si", "2g", 0, 0.5, 0.8849]], "relaxed_in": "r²SCAN", "starting_structure": "a guess, made by putting other elements into another crystal's structure, and relaxing or resizing it with learned potentials"}, "values": {"mean_charges_e": {"La": 1.53, "Co": -0.38, "Ni": -0.52, "Si": -0.28}, "charges_of_unlike_sites_e": {"Si1": -0.24, "Si2": -0.32}, "mean_basin_volumes_Å3": {"La": 19.9, "Co": 14.0, "Ni": 14.2, "Si": 16.6}}, "ground_state": {"method": "r²SCAN", "program": "our DFT code", "energy_above_hull_meV_per_atom": 0, "magnetic_order": "ferromagnetic"}, "run_times": {"this_property": ["Our DFT code, r²SCAN single point with Bader charges (10 atoms, 576 k-points, spin-polarised): 54 s on 16 vCPUs (AMD EPYC)."]}}